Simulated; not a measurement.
{"title": "Diffusion of Zn through hexagonal MoC, as an interstitial", "series": ["Guests in hexagonal MoC, between the sites", "Zn in conducting carbides, between the sites"], "method": "Plane-wave PAW DFT in our DFT code, in a neutral periodic cell of the ideal crystal, of fixed size, at 0 K, with no zero-point energy or spin–orbit coupling. The learned potential PET-OMat-S 1.0 proposed starting structures, and gives none of the values. r²SCAN relaxed them with quicker settings: a 2×2×2 k-mesh, a smearing of 0.2 eV, coarser grids, larger cores for a host's late metals, and plane waves that fade out around 390 eV. r²SCAN's energies are single points at those structures, on a 6×6×6 mesh (interpolated from a coarser one) with that cutoff at 450 eV and a search for lower electronic and magnetic states, and are extrapolated from a smearing of 0.1 eV to none. PBEsol, RPBE and optB86b-vdW gave single points on the coarse mesh, with spin only where r²SCAN has moments and with those structures stretched to each one's own lattice, and take r²SCAN's correction for the mesh.", "search": "The potential found 5 forms and tried 49 paths between them. r²SCAN then made 11 relaxations, screened the saddles that could matter by single points, and made 3 climbing-image elastic bands, from bent starts. No saddle's vibrations were calculated. The search lets the guest push out a host atom that stays near, but adds no other defect to the ideal crystal. This is diffusion through the perfect lattice, while in a real film grain boundaries are often much faster.", "definitions": "The migration barrier is the highest saddle of the lowest path found on which the guest can travel without end, over the defect's lowest form. The highest saddle over the guest's own element is the solution energy plus the barrier. The guest comes from hexagonal close-packed Zn. The host's formation energy takes its carbon from diamond. A relaxation volume is by how much the defect would swell the crystal at a fixed shape (which the bulk modulus also assumes), and directions are on the conventional cell's three axes.", "known_errors": "Interstitials' barriers in compounds haven't been checked against measurements. In tests, a final mesh 1.6 times as dense moved 9 barriers by 0.01 eV on average (0.4% of their size, and 0.03 eV at most), and 21 vacancies' formation energies by 0.03 eV on average (1.4% of their size, and 0.13 eV at most). Cells of twice the size moved 14 barriers by 0.09 eV on average (3.0% of their size, and 0.39 eV at most), and 12 vacancies' formation energies by 0.07 eV on average (2.3% of their size, and 0.29 eV at most). VASP in our DFT code's place moved 7 barriers by 0.01 eV on average (0.3% of their size, and 0.02 eV at most), and 4 vacancies' formation energies by 0.01 eV on average (0.3% of their size, and 0.02 eV at most). The search can miss a lower path or form. Of 53 routes that a test searched again, twice as hard and with other potentials, 4 ended with a saddle or a resting form over 0.1 eV lower, and 2 with one that much higher, by up to 23% of the barrier. ", "host": {"name": "hexagonal MoC", "structure": "WC type", "space_group": "P-6m2 (187)", "r²SCAN lattice constants, Å": [2.912, 2.912, 2.817], "r²SCAN bulk modulus, GPa": 365, "supercell": "128 sites, at least 11.27 Å from their images", "formation energy, eV per atom": {"r²SCAN": -0.21, "PBEsol": -0.23, "RPBE": -0.18, "optB86b-vdW": -0.23}, "r²SCAN mean Bader charges, e": {"Mo": 1.34, "C": -1.34}, "r²SCAN chemical potentials, in eV from the pure elements'": {"Mo-rich": {"Mo": 0.0, "C": -0.43}, "C-rich": {"Mo": -0.43, "C": 0.0}}}, "values": {"migration barrier, eV": {"r²SCAN": 2.2, "PBEsol": 1.89, "RPBE": 1.83, "optB86b-vdW": 1.93}, "solution energy, eV": {"r²SCAN": 6.57, "PBEsol": 6.63, "RPBE": 6.75, "optB86b-vdW": 6.64}, "highest saddle over the guest's own element, eV": {"r²SCAN": 8.77, "PBEsol": 8.51, "RPBE": 8.58, "optB86b-vdW": 8.57}, "directions": "That barrier is for travel within the (0 0 1) plane or any equivalent.", "migration barrier in all three dimensions (an upper bound), eV": {"r²SCAN": 4.86, "PBEsol": 5.03, "RPBE": 4.6, "optB86b-vdW": 4.82}, "agreement": "r²SCAN, PBEsol, RPBE and optB86b-vdW put the migration barrier from 1.83 to 2.20 eV, a spread of 17% of r²SCAN's value."}, "rates": {"about": "Each is log₁₀ of a rate in s⁻¹, as ν exp(−E/kT) with that functional's energy. ν is 7.1 THz, the frequency in a sine-shaped well of the limiting hop's r²SCAN height, length and mass. That leaves out the entropy and the number of equivalent hops, which can add two or more decades, and an error of 0.1 eV is 0.75 decades at 400 °C.", "one interstitial's passages over the highest saddle": {"100 °C": {"r²SCAN": -16.8, "PBEsol": -12.6, "RPBE": -11.8, "optB86b-vdW": -13.2}, "400 °C": {"r²SCAN": -3.6, "PBEsol": -1.3, "RPBE": -0.8, "optB86b-vdW": -1.6}, "800 °C": {"r²SCAN": 2.5, "PBEsol": 4.0, "RPBE": 4.3, "optB86b-vdW": 3.8}}}, "the lowest form, in r²SCAN": {"form": "The guest lies off the sites, 1.68 Å from the nearest.", "guest's nearest atoms' distances, Å": {"C": [1.86, 1.86, 1.86], "Mo": [2.34, 2.34, 2.34, 2.34, 2.34, 2.34]}, "guest's Bader charge, e": 0.18, "guest's Bader volume, Å³": 8.0, "guest's moment, μB": 0.0, "relaxation volume, Å³": 14.9, "atoms around the guest (x y z from it, Å)": "C 1.61 0.93 0.00; C -1.61 0.93 0.00; C 0.00 -1.86 0.00; Mo 1.56 -0.90 -1.48; Mo -1.56 -0.90 1.48; Mo 1.56 -0.90 1.48; Mo -1.56 -0.90 -1.48; Mo 0.00 1.80 1.48; Mo 0.00 1.80 -1.48; C 0.00 -1.70 -2.83; C 1.47 0.85 -2.83; C -1.47 0.85 -2.83; C 0.00 -1.70 2.83; C 1.47 0.85 2.83; C -1.47 0.85 2.83; C 2.94 -1.70 0.00; C -2.94 -1.70 0.00; C 0.00 3.40 0.00"}, "the highest saddle, in r²SCAN": {"on a hop in which": "an atom of C moves 1.71 Å and the guest moves 1.62 Å", "guest's nearest atoms' distances, Å": {"C": [2.04, 2.17, 2.2], "Mo": [2.25, 2.25, 2.3, 2.3]}, "guest's Bader charge, e": 0.13, "guest's Bader volume, Å³": 9.4, "guest's moment, μB": 0.0, "relaxation volume, Å³": 15.2, "atoms around the guest (x y z from it, Å)": "C 0.60 1.95 0.00; C -0.59 -2.09 0.00; C -2.13 0.54 0.00; Mo 0.90 -1.38 -1.53; Mo 0.90 -1.38 1.53; Mo -0.77 1.48 -1.58; Mo -0.77 1.48 1.58; Mo -2.08 -1.19 -1.42; Mo -2.08 -1.19 1.42; C 0.82 0.48 -2.83; C 0.82 0.48 2.83; Mo 2.26 1.36 -1.41; Mo 2.26 1.36 1.41; C -0.58 3.03 0.00; C 2.30 -2.08 0.00"}, "path": {"about": "Energies here are r²SCAN's with the quicker settings, over form A, which is the lowest with the final ones. These hops can be repeated without end, and each round advances the guest by 2.91 Å along [1 0 0] on average.", "forms": {"A": {"energy, eV": 0.0, "form": "The guest lies off the sites, 1.68 Å from the nearest."}, "B": {"energy, eV": 1.02, "form": "The guest is on a site of C, 0.13 Å from its centre. An atom of C (1.9 Å from the guest) lies off the sites, 1.58 Å from an atom of C."}}, "hops": [{"from": "A", "to": "B", "in which": "an atom of C moves 1.71 Å and the guest moves 1.62 Å", "top, eV": 2.18}, {"from": "B", "to": "A", "in which": "an atom of C moves 1.71 Å and the guest moves 1.62 Å", "top, eV": 2.18}]}, "run_times": ["r²SCAN relaxation of the perfect supercell, in our DFT code (128 atoms): 54 s on 16 vCPUs (AMD EPYC).", "r²SCAN single points at the full cutoff, on the fine mesh with a search for lower electronic states, and on the coarse mesh, in our DFT code (128 atoms): 450 s on 16 vCPUs (AMD EPYC).", "single points in PBEsol, RPBE, optB86b-vdW, in our DFT code (128 atoms): 96 s on 8 vCPUs (AMD EPYC).", "relaxations of a reference crystal or molecule in each functional, in our DFT code, 8 runs (1 to 8 atoms): 5 to 15 s each on 8 vCPUs (AMD EPYC).", "a search for forms and paths with the learned potential PET-OMat-S 1.0, which only proposes structures (129 atoms): 1,226 s on 8 vCPUs (Intel Xeon).", "a stretch of the search for the lowest path, which is many r²SCAN relaxations and elastic bands, in our DFT code (129 atoms): 97 s on one H100.", "r²SCAN single points at the full cutoff, on the fine mesh with a search for lower electronic states, and on the coarse mesh, in our DFT code, 3 runs (129 atoms): 29 to 39 s each on one H100.", "single points in PBEsol, RPBE, optB86b-vdW, in our DFT code (129 atoms): 23 s on one H100."]}